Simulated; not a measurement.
{"series": "Ir clusters on Si(100)-(2×1), with one NH₂ and one H on each dimer, and every NH₂ on the same side of the row", "what_changes": "the number of atoms", "about": "These values are gathered from the members' own records, and the series may have further members that aren't given here. A pair of members is compared in the methods that have both. The methods disagree on it if two put it in opposite orders, each by more than any stated margin, and it's otherwise too close to tell if one is within that margin. Signs are counted likewise. A percentage is null where the mean size is within the margin. Agreement between methods doesn't show that they're right.", "quantities": [{"quantity": "energy per atom over the bulk metal, in eV", "methods_and_checks": ["Slab DFT in our DFT code, on the lowest flat and heaped clusters that a search with learned potentials and DFT found. Each semilocal method relaxed those, and any hybrid's or VASP's values are single points. A positive binding is a gain. One that breaks or much stretches a bond of the slab counts as reacted, and is used only where no other was found, or where most clusters react. A cluster is heaped if an atom sits on top of others, or stands over 1.2 Å above one and clearly further from the slab, so an upright one counts. Any other is called flat, and can be tilted, puckered or even three-dimensional. Either may be a saddle. This method missed our own marks against measurements. In r²SCAN+rVV10, dimers' binding on metals had a median error of 47% (0.09 eV; always guessing the measured median gives 34%), too strong in 6 of 14, with the right sign in 10 of 11 changes over 0.1 eV. Lone atoms' binding, nearly all on metals, had a median error of 26% (0.53 eV; always guessing the measured median gives 15%), too strong in 21 of 26, with the right sign in 48 of 62 changes over 0.1 eV. Whether the flat cluster of six is the lower gave the observed wetting in 50 of 59 pairs, and wrongly said 'wets' in 9 and 'does not wet' in 0, while guessing that metals alone are wetted gets 50. No nitride, silica or passivated face was among these. The search can miss a form's lowest cluster, and the slab, its mesh or a sheet's cell can be too small. A search of twice the effort from another seed, on 25 random pairs whose surface mostly stays intact, ended over 0.1 eV lower for 8 of 129 structures and as much higher for 1 (by at most 1.2 eV, or 11% of that one's binding against free atoms). It found 6 forms that the first hadn't, and missed 3. With a denser mesh (and a metal one layer thicker) or a wider sheet, the binding per atom of 12 clusters of four against free atoms moved by at most 0.09 eV (2%). Heaped less flat moved by at most 0.11 eV (10% of its mean size), but for one case whose new search missed the lowest heap, by 2.0 eV."], "members": [{"member": "2 atoms", "note": "The surface reacts, and a lower structure may well have been missed.", "r²SCAN+rVV10": 1.26, "PBEsol": 1.07, "rev-vdW-DF2": 1.27}, {"member": "3 atoms", "note": "The surface reacts, and a lower structure may well have been missed.", "r²SCAN+rVV10": 1.04, "PBEsol": 0.82, "rev-vdW-DF2": 0.99}], "agreement": {"margin": 0.04, "all methods": {"on_each_member's_sign": {"agree": 2, "disagree": 0}, "on_each_pair's_order": {"agree": 1, "disagree": 0}}, "PBEsol against r²SCAN+rVV10": {"on_each_member's_sign": {"agree": 2, "disagree": 0}, "on_each_pair's_order": {"agree": 1, "disagree": 0}, "mean_difference": -0.205, "mean_absolute_difference_as_percent_of_the_mean_size": 17.8, "mean_absolute_difference_in_changes_between_members_as_percent_of_their_mean_size": 13.6}, "rev-vdW-DF2 against r²SCAN+rVV10": {"on_each_member's_sign": {"agree": 2, "disagree": 0}, "on_each_pair's_order": {"agree": 1, "disagree": 0}, "mean_difference": -0.02, "mean_absolute_difference_as_percent_of_the_mean_size": 2.6, "mean_absolute_difference_in_changes_between_members_as_percent_of_their_mean_size": 27.3}}}]}